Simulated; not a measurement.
{"property": "segregation of a dopant, solute or vacancy to a planar fault", "host": "CdTe", "host_structure": "zinc-blende", "fault": "coherent twin boundary on (1 1 1)", "guest": "interstitial Li, at a charge of +1", "series": ["Interstitials at the coherent twin boundary on (1 1 1) in zinc-blende CdTe"], "definition": "A segregation energy is that of the cell with the guest at a site, less that with it at the reference, 7.1 Å from the fault's middle. A negative one means that the fault binds the guest. The twin is a rotated one, which keeps the crystal's polarity. The cell has a uniform background of opposite charge, and no free carriers. The record is for this charge alone, which needn't be the stable one. The fault is polar: in r²SCAN an electron's potential energy steps by +0.008 eV across it, as the height rises towards the cation face. So a positive guest lies 0.008 eV higher anywhere below the fault, until free carriers screen the step. Its energies are shifted to count from the crystal on the other side, with the repeated cell's own field taken out. Every method takes r²SCAN's step, so they agree more than they otherwise would.", "method": "r²SCAN, with plane waves and PAW, in a fixed periodic cell of 240 sites, in which the faults lie 19 Å apart and the guest 16.1 Å from its images. The learned potential PET-MAD, which knows no charge, relaxed 25 starts, in the empty spheres and bonds near the fault and far from it. r²SCAN relaxed every atom from 20 starts, among them the potential's lowest forms, shaken and without symmetry. The plane waves faded out smoothly about a cutoff of 390 eV, with Gaussian smearing of 0.01 eV, and energies are taken to zero width. The k-mesh was 2×2×1, shifted off Γ. The DFT code's search for lower electronic states ran on each final structure, and included magnetic ones. HSE06 and PBEsol repeated the main sites as single points on r²SCAN's structures, at 300 and 300 eV. The structures were scaled by 0.990 for PBEsol, which brings the pure host to that functional's own volume. There is no spin–orbit coupling, and no vibration or temperature. Neighbours are listed out to 3.46 Å, or to 1.22 times the nearest one's distance if that is more.", "known_errors": "No segregation energy has been checked against a measurement. Wider or longer cells moved ten guests' energies by 0.003 eV (3%) on average, and at most by 0.019. A search with about three times the starts, and harder shakes, changed one of 32 cases drawn at random by over 0.01 eV: an interstitial H, by 0.08. None of those guests had a lone pair.", "segregation_energy_on_the_lowest_site_found_in_the_fault's_own_layers_eV": {"r2SCAN": 0.131, "HSE06": 0.148, "PBEsol": 0.09}, "agreement": "The methods agree on the sign. They span 0.058, or 47% of their mean size.", "lowest_site_near_the_fault": {"height_ang": 4.25, "segregation_energy_eV": {"r2SCAN": -0.002, "HSE06": -0.002, "PBEsol": -0.002}}, "sites": [{"height_ang": 0.29, "segregation_energy_eV": {"r2SCAN": 0.131, "HSE06": 0.148, "PBEsol": 0.09}, "r2SCAN": {"neighbours_ang": "3 Te at 2.879, 3 Cd at 3.301, 3 Cd at 3.477", "bader_charge_e": 0.9, "gap_on_a_mesh_that_misses_the_band_edges_eV": 1.63}}, {"height_ang": 3.31, "segregation_energy_eV": {"r2SCAN": 0.212}, "r2SCAN": {"neighbours_ang": "3 Cd at 3.035, 1 Cd at 3.043, 3 Te at 3.211, 3 Te at 3.224", "bader_charge_e": 0.9, "gap_on_a_mesh_that_misses_the_band_edges_eV": 1.63}}, {"height_ang": -3.33, "segregation_energy_eV": {"r2SCAN": 0.002}, "r2SCAN": {"neighbours_ang": "4 Te at 2.829, 3 Cd at 3.364, 3 Cd at 3.375", "bader_charge_e": 0.89, "gap_on_a_mesh_that_misses_the_band_edges_eV": 1.64}}, {"height_ang": 4.25, "segregation_energy_eV": {"r2SCAN": -0.002, "HSE06": -0.002, "PBEsol": -0.002}, "r2SCAN": {"neighbours_ang": "4 Te at 2.829, 3 Cd at 3.363, 3 Cd at 3.371", "bader_charge_e": 0.89, "gap_on_a_mesh_that_misses_the_band_edges_eV": 1.64}}, {"height_ang": -4.25, "segregation_energy_eV": {"r2SCAN": 0.22}, "r2SCAN": {"neighbours_ang": "3 Cd at 3.038, 1 Cd at 3.040, 3 Te at 3.210, 3 Te at 3.226", "bader_charge_e": 0.9, "gap_on_a_mesh_that_misses_the_band_edges_eV": 1.62}}, {"height_ang": 7.1, "segregation_energy_eV": {"r2SCAN": 0.217}, "r2SCAN": {"neighbours_ang": "4 Cd at 3.036, 6 Te at 3.219", "bader_charge_e": 0.9, "gap_on_a_mesh_that_misses_the_band_edges_eV": 1.63}}, {"height_ang": -7.11, "role": "the reference", "stands_at_eV": 0.008, "r2SCAN": {"neighbours_ang": "4 Te at 2.830, 3 Cd at 3.363, 3 Cd at 3.372", "bader_charge_e": 0.89, "gap_on_a_mesh_that_misses_the_band_edges_eV": 1.64}}, {"height_ang": -8.05, "segregation_energy_eV": {"r2SCAN": 0.225}, "r2SCAN": {"neighbours_ang": "4 Cd at 3.036, 6 Te at 3.219", "bader_charge_e": 0.9, "gap_on_a_mesh_that_misses_the_band_edges_eV": 1.62}}], "clean_fault_r2SCAN": {"energy_mJ_per_m2": 4.6, "expansion_along_the_normal_ang": 0.01, "volume_for_each_site_ang3": 35.27}, "perfect_crystal_r2SCAN": {"space_group": "F-43m (216)", "unstrained_cell_to_which_the_indices_refer": {"a_ang": 6.558, "b_ang": 6.558, "c_ang": 6.558, "alpha": 90.0, "beta": 90.0, "gamma": 90.0}, "bulk_modulus_at_fixed_shape_and_sites_GPa": 40, "unstrained_gap_eV": 1.17}, "structures_r2SCAN": {"about": "The atoms are those nearest the guest, in Å from it, with z along the fault's normal.", "cell_ang": [[13.911, -8.031, 0.0], [0.0, 16.063, 0.0], [0.0, 0.0, 37.88]], "at_a_height_of_0.29_ang": ["Li 0.000 0.000 0.000", "Te 2.297 1.326 1.119", "Te -2.297 1.326 1.119", "Te 0.000 -2.652 1.119", "Cd 0.000 -2.784 -1.772", "Cd -2.411 1.393 -1.772", "Cd 2.411 1.392 -1.772", "Cd -2.377 -1.373 2.135", "Cd 0.000 2.745 2.135", "Cd 2.377 -1.373 2.135", "Te -2.297 -1.326 -2.639", "Te 2.297 -1.326 -2.639", "Te 0.000 2.652 -2.639"], "at_the_reference": ["Li 0.000 0.000 0.000", "Te 0.000 0.000 -2.827", "Te -2.310 -1.333 0.948", "Te 0.000 2.667 0.948", "Te 2.310 -1.333 0.948", "Cd -2.378 -1.373 -1.940", "Cd 0.000 2.747 -1.940", "Cd 2.379 -1.373 -1.940", "Cd 2.380 1.374 1.954", "Cd 0.000 -2.748 1.954", "Cd -2.380 1.374 1.954"]}, "run_times": ["r²SCAN relaxation of the perfect crystal, in the DFT code (2 atoms): 9 s on 8 vCPUs (AMD EPYC).", "r²SCAN relaxation of a fault, with single points of it and of the perfect crystal, in the DFT code, 2 runs (20 to 36 atoms): 92 to 257 s each on 16 vCPUs (AMD EPYC).", "a search of a guest's sites and forms on the learned potential PET-MAD (240 atoms): 248 s on 16 vCPUs (AMD EPYC).", "r²SCAN runs of the wide cell without a guest, in the DFT code, 2 runs (240 atoms): 65 to 356 s each on 16 vCPUs (AMD EPYC).", "r²SCAN relaxation and single point of a guest at one site, in the DFT code, 20 runs (241 atoms): 441 to 3,097 s each on 32 vCPUs (AMD EPYC, Intel Xeon).", "HSE06 single points on r²SCAN's structures, in the DFT code (241 atoms): 2,945 s on 60 vCPUs (AMD EPYC).", "PBEsol search for the perfect crystal's volume, in the DFT code (2 atoms): 4 s on 8 vCPUs (AMD EPYC).", "PBEsol single points on r²SCAN's structures, in the DFT code, 3 runs (241 atoms): 432 to 1,407 s each on 16 vCPUs (AMD EPYC, Intel Xeon)."]}